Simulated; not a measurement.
{"formula": "RbLiGd2S4", "space_group": "Cmcm", "property": "magnetic ground state among collinear orders", "method": {"name": "r²SCAN", "program": "dft", "known_error": "On compounds whose moments are Gd's in our tests, it told rightly whether a magnet has a net moment or is an antiferromagnet in 74 of 88, and gave a net moment to 14 of the 68 antiferromagnets. Its competing phases and elements may have used any of our builds. Put on one zero, their energies agreed within 0.13 meV per atom in nine of ten, but about one magnetic run in fifty ended in another state."}, "notes": ["The moments are spins alone, and a site's is that within a sphere whose radius is about 0.4 of its atom's shortest bond.", "The gap in r²SCAN is typically 20 to 30% too narrow, by our tests."], "caution": "Some of these results are doubtful; see the notes after them.", "structure": {"cell": {"a": 4.083, "b": 13.694, "c": 14.069}, "sites": [["Rb", "4c", 0, 0.1063, 0.25], ["Li", "4c", 0, 0.8301, 0.25], ["Gd", "8f", 0, 0.366, 0.0604], ["S", "4a", 0, 0, 0], ["S", "4c", 0, 0.4185, 0.25], ["S", "8f", 0, 0.2601, 0.6062]], "relaxed_in": "r²SCAN", "starting_structure": "a guess, made by putting other elements into another crystal's structure, and relaxing or resizing it with learned potentials"}, "values": {"magnetic_order": "antiferromagnetic", "kind_of_order_is_decided_in_this_method": true, "net_moment_μB_per_formula_unit": 0.0, "site_moments_μB": {"Gd": [6.97, -6.97]}, "list_of_orders": [{"order": "the ground state's order (spins opposed in all of the Gd–Gd pairs at 4.04 Å, none at 4.08 Å, all at 4.14 Å, all at 5.34 Å and all at 5.75 Å)", "energy_meV_per_magnetic_atom": -3.2}, {"order": "spins opposed in none of the Gd–Gd pairs at 4.04 Å, all at 4.08 Å, half at 4.14 Å, all at 5.34 Å and all at 5.75 Å", "energy_meV_per_magnetic_atom": -3.0}, {"order": "spins opposed in all of the Gd–Gd pairs at 4.04 Å, none at 4.08 Å, all at 4.14 Å, none at 5.34 Å and all at 5.75 Å", "energy_meV_per_magnetic_atom": -2.7}, {"order": "spins opposed in none of the Gd–Gd pairs at 4.04 Å, all at 4.08 Å, half at 4.14 Å, none at 5.34 Å and all at 5.75 Å", "energy_meV_per_magnetic_atom": -2.5}, {"order": "parallel spins", "energy_meV_per_magnetic_atom": 0}]}, "ground_state": {"method": "r²SCAN", "program": "dft", "energy_above_hull_meV_per_atom": 0}, "notes_on_the_results": {"notes": ["By their coarse meshes of k-points, the list's energies can be several meV off.", "Spins are opposed in all of the Gd–Gd pairs at 4.04 Å and in none at 4.08 Å. The spins form alternating (001) layers, 1.7 to 5.3 Å apart. The pairs that S bridges at over 140° are Gd–S–Gd at 5.34 Å (150°) and 5.75 Å (180°), all opposed.", "This is the lowest state found from 13 collinear starts. The list's distances and energies, per Gd, are from rougher runs with fewer k-points, on the structure relaxed from parallel spins. With the full k-points, and relaxed only where that promised a gain, this state lies 3.1 meV per Gd below parallel spins. Relaxing this order promised next to no gain, so its structure is the one to which the parallel start relaxed. The list leaves out further states, from −1.9 up."]}}